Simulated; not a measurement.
{"formula": "Fr3KTe2O8", "space_group": "P-3m1", "property": "relaxed structure and formation energy", "method": {"name": "r²SCAN", "program": "dft", "known_error": "On oxides and halides in our tests, it missed measured formation enthalpies by 0.07 eV per atom and volumes by 1% on average."}, "notes": ["A learned potential took the relaxation's first steps, and DFT finished it. No distortion of lower symmetry was looked for, except any that an order of spins or orbitals brings, so the crystal may be unstable against one.", "The values with spin–orbit coupling rest on a further run, with no atom moved. All the others leave it out.", "The hull is built from a list of measured and predicted phases of these elements, in the same method. Most of those were relaxed by a learned potential and then loosely by DFT, which in a few left the potential's cell as it was.", "A label such as Fr1 counts that element's sites, in the structure's order.", "Our list of phases has no other structure of this formula, so none was compared.", "Nearly all the compounds of Fr from which the hull is built are copies of like elements' compounds, so a missing competing phase is likelier than usual.", "Francium has no stable isotope, so this crystal is radioactive.", "The gap in r²SCAN is typically 20 to 30% too narrow, by our tests."], "values": {"formation_energy_eV_per_atom": -1.501, "energy_above_hull_meV_per_atom": 2, "band_gap_eV": 3.53, "gap_is_direct": false, "least_direct_gap_eV": 3.57, "density_g_per_cm3": 5.54, "volume_Å3_per_atom": 23.38, "magnetic_order": "none", "formation_energy_with_spin_orbit_eV_per_atom": -1.493, "band_gap_with_spin_orbit_eV": 3.5, "least_direct_gap_with_spin_orbit_eV": 3.5, "dimensions_of_bonding": 3, "is_polar": false, "nearest_neighbours_Å": {"Te–O": 1.81, "K–O": 2.74, "Fr–O": 2.92}, "neighbours": {"Fr1": "12 O (6 at 3.34 and 6 at 3.84 Å)", "Fr2": "10 O (1 at 2.92, 6 at 3.34 and 3 at 3.58 Å)", "K": "6 O at 2.74 Å [KO₆ octahedron, angles 85 to 95°]", "Te": "4 O (1 at 1.81 and 3 at 1.83 Å) [TeO₄ tetrahedron]", "O1": "1 Te at 1.81 Å and 4 Fr (1 at 2.92 and 3 at 3.84 Å)", "O2": "1 Te at 1.83 Å, 1 K at 2.74 Å and 4 Fr (3 at 3.34 and 1 at 3.58 Å)"}, "shortest_distances_of_other_pairs_Å": {"Fr–Te": 3.81}, "lowest_mixture_of_other_formulas": [{"formula": "Fr2TeO4", "space_group": "Pnma", "share_of_atoms": 0.75, "formation_energy_eV_per_atom": -1.484, "structure_is_by_analogy": true}, {"formula": "K2TeO4", "space_group": "C2/c", "share_of_atoms": 0.25, "formation_energy_eV_per_atom": -1.558, "structure_is_from": "our own calculations"}], "energy_above_that_mixture_meV_per_atom": 2}, "structure": {"cell": {"a": 6.649, "c": 8.552}, "sites": [["Fr", "1a", 0, 0, 0], ["Fr", "2d", "1/3", "2/3", 0.3317], ["K", "1b", 0, 0, 0.5], ["Te", "2d", "1/3", "2/3", 0.7778], ["O", "2d", "1/3", "2/3", -0.0102], ["O", "6i", 0.1854, 0.8146, 0.7001]], "relaxed_in": "r²SCAN", "before_relaxation": {"source": "a guess, made by putting other elements into another crystal's structure, with its cell estimated from like compounds, by learned potentials and a fit to DFT's volumes", "space_group": "P-3m1", "cell": {"a": 6.655, "c": 8.517}, "sites": [["Fr", "1a", 0, 0, 0], ["Fr", "2d", "1/3", "2/3", 0.338], ["K", "1b", 0, 0, 0.5], ["Te", "2d", "1/3", "2/3", 0.7836], ["O", "2d", "1/3", "2/3", 0.0007], ["O", "6i", 0.1831, 0.8169, 0.7028]]}}, "notes_on_the_results": {"notes": ["The formation energy is relative to bcc Fr (a calculated form, as the solid has never been made), bcc K, trigonal Te and O₂ molecules.", "The relaxed crystal is itself among the listed phases, one built by analogy with a form of Cs₃KTe₂O₈.", "No moments survive from a start with parallel spins.", "The band gap is indirect, from K to Γ. The least direct gap lies at Γ."]}, "run_times": {"relaxation_and_ground_state": ["The learned potential PET-MAD, first guess at the structure, which DFT may not use (14 atoms): 14 s on 4 vCPUs (AMD EPYC).", "r²SCAN single point, 3 runs (14 atoms): from 15 s (18 k-points) to 49 s (36 k-points, spin-polarised) on 4 vCPUs (Intel Xeon), summing to 97 s.", "r²SCAN relaxation (14 atoms, 36 k-points, 6 steps): 78 s on 4 vCPUs (Intel Xeon).", "r²SCAN single point with band energies (14 atoms, 36 k-points, bands at 47 k-points): 9 s on 16 vCPUs (Intel Xeon).", "r²SCAN single point with band energies (14 atoms, 36 k-points, bands at 8 k-points): 20 s on 4 vCPUs (Intel Xeon).", "r²SCAN+SOC single point with band energies (14 atoms, 18 k-points, bands at 10 k-points): 50 s on 16 vCPUs (Intel Xeon).", "Together these used 30 vCPU-minutes."]}}